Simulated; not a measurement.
{"material": "amorphous Sb₁₈Si₁₁S₇₁", "family": "chalcogenide glasses", "design": {"Ge": 0, "As": 0, "Sb": 18, "Si": 11, "Ga": 0, "chalcogens": {"S": 100}}, "nominal_atomic_percent": {"Sb": 18, "Si": 11, "S": 71.0}, "method": "One small cell of this glass. Two learned potentials were used, both NEPs fitted to r²SCAN-D3. The second is the first, fitted further with 1,739 structures of Sb with S, Se or Te. The second quenched this cell from the melt, at the density of its own larger glasses. The first's quench, which is also among the runs, only gave the glass's own record its density. r²SCAN-D3 in the DFT code relaxed the atoms without spin, with the volume held, and HSE06 was run on the result. A gap lies between a cell's highest filled and lowest empty levels at Γ. The gap without tail states leaves about four orbitals per hundred atoms out of each band. The formation energy is from the elements' crystals, with no correction. The quench is many orders of magnitude faster than any real melt's, and the glass has no hydrogen or pores, so a deposited film may be denser or lighter. This composition may crystallise or unmix when it is really melted. The potentials' structures are approximate, which can leave the gaps a little too narrow, and the second's haven't been compared with measurements. No glass with Sb and without Ge was compared with measurements.", "check_against_measurements": "None of these values has been checked against measurements.", "atoms_in_the_cell": {"S": 56, "Sb": 14, "Si": 9}, "shows_crystalline_order": false, "formation_energy_ev_per_atom": -0.285, "r2scan_gap_ev": null, "r2scan_gap_without_tail_states_ev": 2.13, "hse06_gap_ev": null, "hse06_gap_without_tail_states_ev": 2.734, "relaxation": {"converged": true, "largest_force_left_ev_per_angstrom": 0.022}, "structure_from_the_learned_potential": {"cubic_cell_side_angstrom": 13.092, "positions_angstrom": {"S": [[7.373, 3.171, 3.428], [2.754, 0.791, 5.07], [12.152, 7.427, 4.196], [11.557, 2.102, 8.092], [3.43, 10.766, 10.017], [2.32, 1.189, 8.798], [7.664, 0.163, 11.943], [0.97, 3.668, 10.268], [11.776, 9.769, 11.295], [9.798, 10.272, 3.587], [7.577, 11.653, 5.815], [10.067, 1.105, 1.645], [3.656, 3.03, 12.475], [1.767, 9.62, 5.405], [4.63, 6.351, 0.278], [1.757, 13.029, 1.004], [9.479, 9.278, 6.922], [10.739, 2.082, 11.682], [10.863, 5.083, 9.61], [11.985, 10.26, 9.342], [9.228, 12.413, 8.764], [8.836, 5.934, 5.067], [8.964, 4.722, 0.22], [8.421, 2.632, 9.594], [13.066, 11.052, 2.993], [4.33, 12.148, 11.202], [7.064, 12.795, 2.439], [4.824, 3.602, 5.81], [8.185, 5.918, 1.685], [0.098, 6.767, 7.347], [5.037, 9.529, 7.239], [0.836, 0.674, 12.431], [10.825, 4.029, 3.198], [1.442, 7.498, 12.227], [12.907, 6.188, 12.42], [1.029, 1.801, 5.392], [7.457, 3.32, 12.902], [11.109, 12.358, 6.141], [1.344, 3.778, 4.981], [12.713, 12.211, 9.302], [5.294, 0.036, 7.671], [4.264, 7.594, 10.054], [7.289, 6.677, 11.108], [6.161, 9.181, 2.531], [5.178, 4.397, 9.391], [3.458, 6.571, 5.591], [4.244, 2.779, 1.311], [2.038, 5.69, 2.185], [6.874, 10.111, 10.188], [2.965, 9.128, 1.636], [12.415, 10.086, 1.303], [6.807, 6.581, 7.616], [0.328, 12.997, 2.489], [9.765, 9.579, 11.775], [4.338, 8.651, 3.132], [0.556, 7.059, 9.339]], "Sb": [[11.207, 5.28, 5.287], [8.815, 12.257, 0.797], [12.6, 9.005, 6.16], [4.595, 1.104, 9.753], [2.846, 8.299, 7.149], [8.567, 8.373, 9.878], [8.692, 1.061, 3.66], [6.619, 4.115, 7.384], [2.953, 12.537, 7.195], [1.174, 3.153, 12.684], [10.744, 8.477, 2.249], [7.918, 9.383, 4.904], [2.829, 4.577, 6.853], [4.428, 5.054, 2.341]], "Si": [[8.821, 4.711, 3.343], [9.354, 11.388, 6.898], [12.829, 5.389, 10.384], [11.136, 0.008, 8.15], [2.736, 7.159, 0.805], [8.579, 2.016, 11.638], [10.513, 2.972, 9.736], [5.068, 9.459, 9.364], [5.899, 6.373, 9.539]]}}, "structure_relaxed_by_dft": {"cubic_cell_side_angstrom": 13.092, "positions_angstrom": {"S": [[7.446, 3.442, 3.422], [2.456, 0.73, 5.209], [12.527, 7.362, 4.3], [11.466, 2.135, 8.07], [3.477, 10.674, 9.987], [2.433, 1.149, 8.99], [7.55, 0.164, 11.64], [0.747, 3.53, 10.593], [11.755, 9.334, 10.992], [9.747, 10.064, 3.36], [7.607, 11.775, 5.42], [9.874, 0.692, 1.502], [3.209, 3.342, 12.635], [1.583, 10.075, 6.026], [4.855, 6.285, 0.203], [1.456, 0.356, 1.677], [9.32, 9.306, 6.88], [10.719, 1.984, 11.644], [10.883, 5.124, 9.791], [12.024, 10.288, 9.216], [9.054, 12.468, 8.59], [9.033, 6.26, 4.824], [9.218, 4.516, 0.236], [8.389, 2.842, 9.612], [0.33, 10.687, 3.006], [4.248, 11.927, 11.414], [6.603, 0.17, 2.372], [4.58, 3.59, 5.717], [8.361, 5.993, 1.373], [13.029, 6.825, 7.413], [5.088, 9.518, 7.175], [0.888, 0.542, 12.786], [10.937, 4.172, 3.031], [1.538, 7.549, 12.164], [12.932, 6.361, 12.511], [0.943, 1.976, 5.721], [7.629, 3.165, 13.069], [11.126, 12.307, 6.125], [1.257, 3.862, 4.87], [12.54, 12.306, 9.4], [5.688, 0.469, 8.199], [4.452, 7.507, 9.974], [7.511, 6.393, 10.967], [6.569, 9.284, 2.223], [5.139, 4.239, 9.334], [3.309, 6.828, 5.438], [4.145, 2.846, 1.289], [2.15, 5.854, 2.121], [6.953, 10.084, 10.147], [3.309, 9.181, 1.331], [12.662, 9.554, 1.434], [6.838, 6.398, 7.496], [12.953, 12.645, 2.737], [9.819, 9.449, 11.704], [4.643, 8.757, 2.845], [0.758, 6.914, 9.323]], "Sb": [[11.321, 5.306, 5.193], [8.141, 12.207, 0.789], [12.453, 9.106, 6.296], [4.537, 1.069, 10.303], [2.871, 8.375, 7.249], [8.636, 8.27, 9.814], [8.535, 1.135, 3.514], [6.436, 3.901, 7.245], [3.465, 12.764, 7.358], [0.814, 3.013, 13.047], [10.895, 8.167, 2.417], [7.695, 9.368, 4.604], [2.692, 4.805, 6.681], [4.522, 5.096, 2.323]], "Si": [[8.929, 4.907, 3.162], [9.232, 11.384, 6.74], [12.86, 5.401, 10.55], [11.009, 0.017, 8.11], [2.975, 7.139, 0.667], [8.554, 1.995, 11.575], [10.5, 2.992, 9.78], [5.147, 9.431, 9.308], [6.044, 6.164, 9.45]]}}, "notes_on_the_results": {"why_null": "Values of r2scan_gap_ev and hse06_gap_ev that aren't known to be sound are left out."}, "run_times": ["the first learned potential's quench at 0.5 K/ps in LAMMPS, 4 melts to a run, 4 runs (400 atoms): 5,468 to 6,046 s each on 4 vCPUs (AMD EPYC).", "the second learned potential's quench at 0.5 K/ps in LAMMPS, 16 melts to a run: 6,981 s on 16 vCPUs (AMD EPYC).", "the second learned potential's quench of small cells in LAMMPS, 6 cells to a run: 140 s on 8 vCPUs (AMD EPYC).", "r²SCAN-D3 relaxation of the atoms in the DFT code, 6 cells to a run: 800 s on 16 vCPUs (Intel Xeon).", "HSE06 single point, 6 cells to a run: 104 s on 16 vCPUs (Intel Xeon).", "r²SCAN-D3 single point, 6 cells to a run: 271 s on 16 vCPUs (Intel Xeon)."]}